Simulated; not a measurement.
{"formula": "Sm2H4S", "space_group": "R-3m", "property": "effective masses", "method": {"name": "r²SCAN without spin–orbit coupling or phonons, as the bare bands' conductivity masses, averaged over each edge's carriers at 300 K", "program": "Our DFT code and BoltzTraP2 26.3.1", "known_error": "We have no test with 4f electrons in the core, and in our tests against HSE06 with spin–orbit coupling, r²SCAN's mean masses were 8% off for the electrons of 12 semiconductors and 13% off for the holes of nine, which were mostly too light."}, "notes": ["A carrier's mass is the harmonic mean over directions.", "The distance to the next band is the least at one k-point, among the states within 0.1 eV of the edge.", "Real 4f levels, which are left out, can lie within the gap, and then take the place of a band edge.", "Coordinates of k are in the reciprocal axes of the conventional cell.", "The remaining notes are on the crystal's structure and ground state.", "Sm is calculated as trivalent, with its 4f electrons held in the core, so their moment and levels are left out. Its PAW file is pslibrary's, regenerated with an added f projector that was set by agreement with VASP.", "Sm's empty 4f level may really lie below the conduction band, and narrow the gap.", "The gap in r²SCAN is typically 20 to 30% too narrow, by our tests."], "structure": {"cell": {"a": 3.825, "c": 21.312}, "sites": [["Sm", "6c", 0, 0, 0.2445], ["H", "6c", 0, 0, 0.137], ["H", "6c", 0, 0, 0.432], ["S", "3a", 0, 0, 0]], "relaxed_in": "r²SCAN", "starting_structure": "a guess, made by putting other elements into another crystal's structure, and relaxing or resizing it with learned potentials"}, "values": {"electron_mass_mₑ": 0.51, "electron_masses_by_direction_mₑ": {"in the ab plane": 0.57, "along c": 0.43}, "electron_density_of_states_mass_mₑ": 1.8, "effective_density_of_conduction_states_at_300_K_per_cm3": 6e+19, "conduction_bottom_at": "near k = (0.14, 0.14, 0)", "distance_to_the_next_conduction_band_eV": 0.0, "hole_mass_mₑ": 0.16, "hole_masses_by_direction_mₑ": {"in the ab plane": 0.11, "along c": 1.7}, "hole_density_of_states_mass_mₑ": 0.25, "effective_density_of_valence_states_at_300_K_per_cm3": 3.2e+18, "valence_top_at": "Γ", "distance_to_the_next_valence_band_eV": 1.79}, "ground_state": {"method": "r²SCAN", "program": "our DFT code", "energy_above_hull_meV_per_atom": 0, "magnetic_order_without_4f_moments": "none"}, "run_times": {"this_property": ["Our DFT code, r²SCAN single point with band energies, 7 runs (7 atoms, 108 k-points): from 5 s (bands at 1 k-point) to 12 s (bands at 320 k-points) on 4 vCPUs (Intel Xeon), summing to 60 s.", "BoltzTraP2, band interpolation and Boltzmann transport (7 atoms, 3 bands, 750 irreducible k-points): 38 s on 4 vCPUs (AMD EPYC).", "Together these used 6.5 vCPU-minutes."]}}